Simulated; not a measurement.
{"material": "Pmmn TaNi₃(010) on P4/nmm LaOF(100)", "family": "metals on semiconductors and insulators", "design": {"substrate": "LaOF", "film": "TaNi3", "fit": 1}, "method": "One abrupt interface between two stoichiometric slabs in vacuum, at 0 K, with the film strained to the substrate. Indices are on the axes of each space group's standard setting. Each crystal was relaxed beforehand in r²SCAN+rVV10 in VASP. The learned potential PET-MAD ranked its faces and endings, and with D3 chose the arrangement, and but for magnetic metals and some other magnets set the film's thinning and inner displacements and each slab's far face, which DFT holds as they are. r²SCAN+rVV10 in our DFT code (PAW, 480 eV, dipole correction) relaxed up to 6 Å on each side of the interface, and the same atoms of each slab alone, for up to three pairs of endings. The values are those of the pair with the highest work of separation less the cost of its two cuts, which is the potential's less what the bare slabs gain in DFT. Band edges are those of the unstrained bulk crystals in HSE06, plus any spin–orbit shift from r²SCAN in VASP, lined up by the atoms' potentials in each slab's middle, and followed to the interface along any field there.", "check_against_measurements": {"summary": "The barriers were compared with published measurements on 249 pairs, whatever face was measured and with a pair's two barriers related by its measured gap, and were 0.45 eV off for electrons and 0.53 for holes (root mean square), with the largest misses on wide gaps. Their differences between two substrates under one metal beat predicting none, though for electrons only narrowly without the gaps of over 5 eV, but those between two metals on one substrate didn't: they were 0.44 eV off against 0.38, though 70% of those measured at 0.2 eV or more had the right sign. The works were compared with those of 62 pairs, mostly from liquid drops on ceramics or glass and then raised by 28% (the median by which the solid metals' calculated surface energies exceed their liquids' measured surface tensions), and were 0.76 J/m² too high on average, most of all on nitrides, SiC and diamond, and their differences were worse than predicting none (1.04 against 0.54 J/m²). The dipole is unchecked. Where two metals' barriers were calculated to differ by 0.65 eV or more, the measured difference was typically a third of that, so a ranking of metals is the calculation's, and may not hold in real contacts. The 25 electron barriers that were calculated at 0.6 eV or less, with 1.5 eV or more for holes, were 0.5 eV too low on average. About a fifth of the library was added after this comparison: most of its magnets, ordered alloys and semimetals, every crystal of over 24 atoms, and those with Pr, Nd or a noble gas. Eleven electron barriers with those metals, seven of them Cr's, were then 0.77 eV off, or 0.43 without Cr on BN, which was 2.2 eV too low. Three more were stopped unfinished.", "properties": {"electron barrier": {"bar": "missed, with an error in a change of substrate of 0.63 eV, against a bar of 0.40 and 1.31 for predicting no change", "least_change_taken_as_resolved": "0.65 eV"}, "hole barrier": {"bar": "missed, with an error in a change of substrate of 0.80 eV, against a bar of 0.40 and 1.71 for predicting no change", "least_change_taken_as_resolved": "0.8 eV"}}, "failed": {"a barrier's change between two metals on one substrate": "an error of 0.44 eV, against a bar of 0.40 and 0.38 for predicting no change", "work of separation": "an error in a change of 1.04 J/m², against a bar of 0.45 and 0.54 for predicting no change"}}, "known_limit": "Against measurements of liquid metals on crystals with a gap, this method's works of separation did worse than predicting no change. They are those of ideal, clean faces, and can be many times the measured ones, above all on diamond, SiC and nitrides.", "warnings": ["Nothing tests how far the two crystals would react in time, or whether this interface could be grown. Other faces, endings or oxygen contents can give very different values."], "substrate": {"formula": "LaOF", "space_group": "P4/nmm", "lattice_lengths_A": [4.059, 4.059, 5.797], "face": "(100)", "cells_in_the_ending": 1, "outer_planes_before_relaxing": "LaOF, LaOF at 2.0 Å", "on_the_relaxed_bare_face": "each element's outermost atom lies at a depth of 0.0 Å for O, 0.1 Å for F and 0.1 Å for La", "hse06_gap_eV": 6.39, "r2scan_rvv10_gap_without_spin_orbit_coupling_eV": 5.02, "spin_orbit_coupling_included": true, "bare_ionisation_energy_eV": 5.82, "bare_electron_affinity_eV": -0.57}, "film": {"formula": "TaNi3", "space_group": "Pmmn", "lattice_lengths_A": [4.198, 5.043, 4.493], "face": "(010)", "cells_in_the_ending": 1, "outer_planes_before_relaxing": "TaNi, Ni₂ at 1.3 Å, TaNi at 2.5 Å", "on_the_relaxed_bare_face": "each element's outermost atom lies at a depth of 0.0 Å for Ni and 0.1 Å for Ta", "note": "The lattice lengths are the unstrained crystal's, and the bare levels the strained film's.", "bare_work_function_eV": 3.88}, "fit": "4 cells of TaNi₃(010) on 3 of LaOF(100), with [100] along [010], in 70.6 Å² and 161 atoms; the film is strained by −3.2% and −3.3% in the plane and +3.1% along its normal", "values": {"electron_barrier_eV": 1.94, "hole_barrier_eV": 4.45, "work_of_separation_J_per_m2": 2.09, "shortest_distance_across_A": 1.94, "interface_dipole_eV": 2.51}, "standard_errors": {}, "definitions": {"electron_barrier_eV": "The substrate's conduction edge less the Fermi level.", "hole_barrier_eV": "The Fermi level less the substrate's valence edge.", "work_of_separation_J_per_m2": "The energy to part the interface into two relaxed slabs, with the film still strained.", "shortest_distance_across_A": "The shortest distance between an atom of the substrate and one of the film.", "interface_dipole_eV": "How far joining raises the film's levels against the substrate's, from where a common vacuum level puts them."}, "search": ["the learned potential PET-MAD, with D3's dispersion, relaxed 48 placings of 3 pairs of endings, and has a work of separation of 2.11 J/m² for this one", "LaOF ends, before relaxing and in one cell of its face, in LaOF, LaOF at 2.0 Å", "TaNi₃ ends, before relaxing and in one cell of its face, in TaNi, Ni₂ at 1.3 Å, TaNi at 2.5 Å"], "other_endings": ["in the same DFT with TaNi₃ ending in Ni₂, TaNi at 1.3 Å, Ni₂ at 2.5 Å, which ranks 0.72 J/m² behind: electron barrier 2.85 eV, hole barrier 3.55 eV, dipole +2.60 eV and work of separation 1.38 J/m², with a bare work function of 4.87 eV for TaNi₃ and Ni–O nearest across (its joined cell's furthest atom, of F, moved 0.69 Å)", "in the same DFT with TaNi₃ ending in Ni, TaNi at 1.3 Å, Ni₂ at 2.5 Å (the cut goes through a plane of Ni₂, and leaves it partly filled, with Ni), which ranks 0.85 J/m² behind: electron barrier 2.78 eV, hole barrier 3.61 eV, dipole +2.34 eV and work of separation 1.52 J/m², with a bare work function of 4.55 eV for TaNi₃ and Ni–O nearest across (its joined cell's furthest atom, of F, moved 1.00 Å)"], "bonding": "shortest distance across 1.94 Å (Ta–O, the film's atom first); contacts within 1.17 times their covalent radii and 0.7 Å of both atoms' shortest: Ta–O 4.3 per nm² at 1.94–1.99 Å, Ta–F 1.4 per nm² at 2.14 Å, Ni–La 7.1 per nm² at 2.31–3.55 Å", "structure": {"cell_A": [[4.059, 0.0, 0.0], [0.0, 17.391, 0.0], [0.0, 0.0, 43.2]], "symbols": "La O F La O F La O F La O F La O F La O F La O F La O F La O F La O F La O F La O F La O F La O F La O F La O F La O F La O F La O F La O F La O F La O F La O F La O F La O F La O F La O F Ni Ni Ta Ni Ni Ni Ta Ni Ni Ni Ta Ni Ni Ni Ta Ni Ni Ni Ta Ni Ni Ni Ta Ni Ni Ni Ta Ni Ni Ni Ta Ni Ni Ni Ta Ni Ni Ni Ta Ni Ni Ni Ta Ni Ni Ni Ta Ni Ni Ni Ta Ni Ni Ni Ta Ni Ni Ni Ta Ni Ni Ni Ta Ni Ni Ni Ta Ni Ni Ni Ta Ni Ni Ni Ta Ni Ni Ni Ta Ni", "substrate_atoms": 81, "positions_from_the_learned_potential_A": [[2.03, 1.3, 6.63], [0.0, 0.12, 6.54], [0.01, 2.89, 6.61], [4.06, 4.57, 8.47], [2.03, 0.05, 8.54], [2.03, 2.91, 8.56], [2.03, 1.25, 10.62], [4.06, 17.38, 10.58], [0.0, 2.9, 10.59], [0.0, 4.54, 12.63], [2.03, 0.0, 12.63], [2.03, 2.9, 12.63], [2.03, 1.25, 14.66], [0.0, 0.0, 14.66], [0.0, 2.9, 14.66], [0.0, 4.54, 16.69], [2.03, 0.0, 16.69], [2.03, 2.9, 16.69], [2.03, 1.26, 18.65], [0.0, 0.03, 18.69], [0.0, 2.89, 18.64], [0.0, 4.38, 20.62], [2.03, 0.07, 20.79], [2.03, 2.93, 20.55], [2.03, 1.32, 22.79], [0.0, 17.25, 23.04], [0.0, 2.38, 22.04], [2.03, 7.09, 6.63], [0.0, 5.92, 6.54], [0.01, 8.69, 6.61], [4.06, 10.37, 8.47], [2.03, 5.85, 8.54], [2.03, 8.71, 8.56], [2.03, 7.05, 10.62], [4.06, 5.79, 10.58], [0.0, 8.7, 10.59], [0.0, 10.34, 12.63], [2.03, 5.8, 12.63], [2.03, 8.7, 12.63], [2.03, 7.05, 14.66], [0.0, 5.8, 14.66], [0.0, 8.7, 14.66], [0.0, 10.34, 16.69], [2.03, 5.8, 16.69], [2.03, 8.7, 16.69], [2.03, 7.05, 18.72], [0.0, 5.81, 18.74], [0.0, 8.72, 18.88], [0.0, 10.4, 20.91], [2.03, 5.7, 20.76], [2.03, 8.62, 21.03], [2.03, 6.6, 22.84], [0.0, 5.05, 23.05], [0.0, 8.26, 23.08], [2.03, 12.89, 6.63], [0.0, 11.72, 6.54], [0.01, 14.48, 6.61], [4.06, 16.17, 8.47], [2.03, 11.65, 8.54], [2.03, 14.51, 8.56], [2.03, 12.84, 10.62], [4.06, 11.59, 10.58], [0.0, 14.49, 10.59], [0.0, 16.14, 12.63], [2.03, 11.59, 12.63], [2.03, 14.49, 12.63], [2.03, 12.85, 14.66], [0.0, 11.59, 14.66], [0.0, 14.49, 14.66], [0.0, 16.14, 16.69], [2.03, 11.59, 16.69], [2.03, 14.49, 16.69], [2.03, 12.84, 18.72], [0.0, 11.56, 18.86], [0.0, 14.48, 18.71], [0.0, 16.23, 20.68], [2.03, 11.65, 20.93], [2.03, 14.59, 20.58], [2.03, 13.28, 22.73], [0.0, 11.98, 23.14], [0.0, 14.46, 22.25], [2.03, 13.09, 36.66], [4.06, 14.6, 36.66], [4.06, 12.41, 35.41], [2.03, 15.2, 35.49], [0.0, 14.6, 34.12], [2.03, 13.16, 34.09], [2.03, 15.36, 32.85], [4.06, 12.51, 32.83], [2.03, 13.17, 31.55], [4.06, 14.58, 31.53], [4.06, 12.43, 30.23], [2.03, 15.27, 30.22], [4.06, 14.64, 28.91], [2.03, 13.24, 28.92], [2.03, 15.35, 27.49], [4.06, 12.57, 27.64], [2.03, 13.12, 26.18], [4.06, 14.48, 26.12], [4.06, 12.07, 25.08], [2.03, 15.28, 25.04], [2.03, 0.05, 36.66], [4.06, 1.56, 36.66], [4.06, 16.76, 35.41], [2.03, 2.16, 35.49], [0.0, 1.55, 34.12], [2.03, 0.12, 34.09], [2.03, 2.31, 32.85], [4.06, 16.86, 32.83], [2.03, 0.12, 31.55], [4.06, 1.54, 31.53], [4.06, 16.77, 30.19], [2.03, 2.16, 30.2], [4.06, 1.55, 28.89], [2.03, 0.11, 28.83], [2.03, 2.3, 27.53], [4.06, 16.91, 27.51], [2.03, 0.19, 26.15], [4.06, 1.6, 26.06], [4.06, 16.7, 24.88], [2.03, 2.49, 25.03], [2.03, 4.4, 36.66], [4.06, 5.9, 36.66], [4.06, 3.72, 35.41], [2.03, 6.51, 35.49], [0.0, 5.9, 34.12], [2.03, 4.47, 34.09], [2.03, 6.66, 32.85], [4.06, 3.81, 32.83], [2.03, 4.47, 31.55], [4.06, 5.89, 31.53], [4.06, 3.66, 30.23], [2.03, 6.52, 30.27], [4.06, 5.84, 29.01], [2.03, 4.41, 28.92], [2.03, 6.62, 27.74], [4.06, 3.83, 27.56], [2.03, 4.55, 26.29], [4.06, 5.97, 26.36], [4.06, 4.07, 24.79], [2.03, 6.73, 25.24], [2.03, 8.75, 36.66], [4.06, 10.25, 36.66], [4.06, 8.07, 35.41], [2.03, 10.86, 35.49], [0.0, 10.25, 34.12], [2.03, 8.82, 34.09], [2.03, 11.01, 32.85], [4.06, 8.16, 32.83], [2.03, 8.82, 31.55], [4.06, 10.24, 31.53], [4.06, 8.02, 30.29], [2.03, 10.92, 30.28], [4.06, 10.23, 29.05], [2.03, 8.82, 29.02], [2.03, 11.08, 27.73], [4.06, 8.11, 27.77], [2.03, 8.8, 26.56], [4.06, 10.18, 26.59], [4.06, 8.25, 25.2], [2.03, 10.72, 25.26]], "relaxed_positions_A": [[2.03, 1.3, 6.63], [0.0, 0.12, 6.54], [0.01, 2.89, 6.61], [4.06, 4.57, 8.47], [2.03, 0.05, 8.54], [2.03, 2.91, 8.56], [2.03, 1.25, 10.62], [4.06, 17.38, 10.58], [0.0, 2.9, 10.59], [0.0, 4.54, 12.63], [2.03, 0.0, 12.63], [2.03, 2.9, 12.63], [2.03, 1.25, 14.66], [0.0, 0.0, 14.66], [0.0, 2.9, 14.66], [0.0, 4.54, 16.69], [2.03, 0.0, 16.69], [2.03, 2.9, 16.69], [2.03, 1.27, 18.67], [-0.0, 0.03, 18.67], [-0.0, 2.89, 18.6], [-0.0, 4.38, 20.62], [2.03, 0.06, 20.75], [2.03, 2.99, 20.46], [2.03, 1.29, 22.78], [-0.0, 17.21, 23.0], [-0.0, 2.31, 21.9], [2.03, 7.09, 6.63], [0.0, 5.92, 6.54], [0.01, 8.69, 6.61], [4.06, 10.37, 8.47], [2.03, 5.85, 8.54], [2.03, 8.71, 8.56], [2.03, 7.05, 10.62], [4.06, 5.79, 10.58], [0.0, 8.7, 10.59], [0.0, 10.34, 12.63], [2.03, 5.8, 12.63], [2.03, 8.7, 12.63], [2.03, 7.05, 14.66], [0.0, 5.8, 14.66], [0.0, 8.7, 14.66], [0.0, 10.34, 16.69], [2.03, 5.8, 16.69], [2.03, 8.7, 16.69], [2.03, 7.07, 18.76], [-0.0, 5.82, 18.72], [-0.0, 8.72, 18.83], [-0.0, 10.4, 20.96], [2.03, 5.74, 20.76], [2.03, 8.72, 20.93], [2.03, 6.54, 22.89], [-0.0, 4.99, 23.01], [-0.0, 8.21, 23.06], [2.03, 12.89, 6.63], [0.0, 11.72, 6.54], [0.01, 14.48, 6.61], [4.06, 16.17, 8.47], [2.03, 11.65, 8.54], [2.03, 14.51, 8.56], [2.03, 12.84, 10.62], [4.06, 11.59, 10.58], [0.0, 14.49, 10.59], [0.0, 16.14, 12.63], [2.03, 11.59, 12.63], [2.03, 14.49, 12.63], [2.03, 12.85, 14.66], [0.0, 11.59, 14.66], [0.0, 14.49, 14.66], [0.0, 16.14, 16.69], [2.03, 11.59, 16.69], [2.03, 14.49, 16.69], [2.03, 12.83, 18.75], [-0.0, 11.53, 18.84], [-0.0, 14.46, 18.66], [-0.0, 16.22, 20.69], [2.03, 11.66, 20.92], [2.03, 14.62, 20.51], [2.03, 13.27, 22.72], [-0.0, 11.93, 23.1], [-0.0, 14.38, 22.14], [2.03, 13.09, 36.65], [4.06, 14.6, 36.65], [4.06, 12.41, 35.41], [2.03, 15.2, 35.48], [0.0, 14.6, 34.11], [2.03, 13.16, 34.08], [2.03, 15.36, 32.84], [4.06, 12.51, 32.82], [2.03, 13.17, 31.54], [4.06, 14.58, 31.52], [4.06, 12.42, 30.21], [2.03, 15.26, 30.2], [4.06, 14.64, 28.89], [2.03, 13.23, 28.91], [2.03, 15.36, 27.48], [4.06, 12.57, 27.63], [2.03, 13.12, 26.21], [4.06, 14.49, 26.15], [4.06, 12.08, 25.08], [2.03, 15.25, 25.01], [2.03, 0.05, 36.65], [4.06, 1.56, 36.65], [4.06, 16.76, 35.41], [2.03, 2.16, 35.48], [0.0, 1.55, 34.11], [2.03, 0.12, 34.08], [2.03, 2.31, 32.84], [4.06, 16.86, 32.82], [2.03, 0.12, 31.54], [4.06, 1.54, 31.52], [4.06, 16.76, 30.19], [2.03, 2.15, 30.18], [4.06, 1.54, 28.87], [2.03, 0.1, 28.82], [2.03, 2.29, 27.52], [4.06, 16.91, 27.49], [2.03, 0.17, 26.12], [4.06, 1.59, 26.06], [4.06, 16.68, 24.86], [2.03, 2.47, 25.01], [2.03, 4.4, 36.65], [4.06, 5.9, 36.65], [4.06, 3.72, 35.41], [2.03, 6.51, 35.48], [0.0, 5.9, 34.11], [2.03, 4.47, 34.08], [2.03, 6.66, 32.84], [4.06, 3.81, 32.82], [2.03, 4.47, 31.54], [4.06, 5.89, 31.52], [4.06, 3.67, 30.22], [2.03, 6.5, 30.24], [4.06, 5.84, 28.98], [2.03, 4.41, 28.89], [2.03, 6.64, 27.7], [4.06, 3.8, 27.54], [2.03, 4.54, 26.27], [4.06, 5.94, 26.35], [4.06, 4.05, 24.77], [2.03, 6.68, 25.19], [2.03, 8.75, 36.65], [4.06, 10.25, 36.65], [4.06, 8.07, 35.41], [2.03, 10.86, 35.48], [0.0, 10.25, 34.11], [2.03, 8.82, 34.08], [2.03, 11.01, 32.84], [4.06, 8.16, 32.82], [2.03, 8.82, 31.54], [4.06, 10.24, 31.52], [4.06, 8.02, 30.27], [2.03, 10.92, 30.26], [4.06, 10.23, 29.02], [2.03, 8.83, 28.98], [2.03, 11.07, 27.69], [4.06, 8.11, 27.74], [2.03, 8.8, 26.47], [4.06, 10.18, 26.56], [4.06, 8.2, 25.2], [2.03, 10.75, 25.22]], "largest_force_eV_per_A": 0.062}, "run_times": ["structure search with the learned potential PET-MAD and D3 (161 atoms): 270 s on 16 vCPUs (AMD EPYC).", "r²SCAN+rVV10 potentials and edges of a bulk crystal in our DFT code (6 atoms): 4 s on 16 vCPUs (AMD EPYC).", "HSE06 band edges of a bulk crystal in our DFT code (6 atoms): 8 s on 16 vCPUs (AMD EPYC).", "r²SCAN+rVV10 relaxation of a slab in our DFT code (161 atoms): 6,549 s on 16 vCPUs (AMD EPYC).", "r²SCAN+rVV10 relaxation of a slab in our DFT code, 7 runs (80 to 161 atoms): 156 to 1,086 s each on 16 vCPUs (AMD EPYC, Intel Xeon).", "r²SCAN+rVV10 single point of a slab in our DFT code, 7 runs (80 to 161 atoms): 91 to 696 s each on 16 vCPUs (AMD EPYC, Intel Xeon)."]}